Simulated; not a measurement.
{"material": "R-3m RbDyS₂(10-11) on Pnnm In₄Se₃(100)", "family": "junctions of semiconductors and insulators", "design": {"substrate": "In4Se3", "film": "RbDyS2", "fit": 1}, "method": "One abrupt interface between two stoichiometric slabs in vacuum, at 0 K, with the film strained to the substrate. Indices are on the axes of each space group's standard setting. Each crystal was relaxed beforehand in r²SCAN+rVV10 in VASP. The learned potential PET-MAD ranked its faces and endings, and with D3 chose the arrangement, and but for magnetic metals and some other magnets set the film's thinning and inner displacements and each slab's far face, which DFT holds as they are. r²SCAN+rVV10 in our DFT code (PAW, 480 eV, dipole correction) relaxed up to 6 Å on each side of the interface, and the same atoms of each slab alone, for up to three pairs of endings. The values are those of the pair with the highest work of separation less the cost of its two cuts, which is the potential's less what the bare slabs gain in DFT. Band edges are those of the unstrained bulk crystals in HSE06, plus any spin–orbit shift from r²SCAN in VASP, lined up by the atoms' potentials in each slab's middle, and followed to the interface along any field there.", "check_against_measurements": {"summary": "The valence offsets were compared with published measurements on 103 pairs, whatever face was measured, and the conduction offsets on 40, many of them derived from measured gaps. They were 0.91 and 0.93 eV off (root mean square). Half of the valence offsets were within 0.38 eV, but 19 missed by over 1 eV, and the worst by 3.9 eV. Sorted afterwards, those with a face that is said to be made neutral by a partly filled plane, or with a warning of a field, did no better than predicting no change, and those with a gap of over 6 eV were about 1.2 eV off. The work and the dipole are unchecked. About a fifth of the library was added after this comparison: most of its magnets, ordered alloys and semimetals, every crystal of over 24 atoms, and those with Pr, Nd or a noble gas.", "properties": {"valence offset": {"bar": "missed, with a mean error in a change of 0.92 eV, against a bar of 0.35 and 1.76 for predicting no change", "least_change_taken_as_resolved": "0.95 eV"}, "conduction offset": {"bar": "missed, with a mean error in a change of 0.70 eV, against a bar of 0.35 and 1.42 for predicting no change", "least_change_taken_as_resolved": "0.95 eV"}}}, "known_limit": "Where our DFT code holds a lanthanide's 4f shell in the core, it uses pslibrary's PAW files with an added f projector. That projector was set by agreement with VASP, so a repeat in VASP isn't wholly independent.", "warnings": ["The 4f electrons of Dy are held in the core, as for a trivalent atom, by pslibrary's PAW files with an added f projector that was set by agreement with VASP.", "Only those faces of In₄Se₃ that have small cells were tried, so it may have one of lower energy.", "Nothing tests how far the two crystals would react in time, or whether this interface could be grown. Other faces, endings or oxygen contents can give very different values."], "caution": "Some of these results are doubtful; see the notes after them.", "substrate": {"formula": "In4Se3", "space_group": "Pnnm", "lattice_lengths_A": [12.372, 15.444, 4.085], "face": "(100)", "cells_in_the_ending": 1, "outer_planes_before_relaxing": "In₂Se₃, In at 0.7 Å, In at 1.7 Å, In at 2.3 Å", "on_the_relaxed_bare_face": "each element's outermost atom lies at a depth of 0.0 Å for Se and 1.1 Å for In", "hse06_gap_eV": 0.62, "r2scan_rvv10_gap_without_spin_orbit_coupling_eV": 0.45, "spin_orbit_coupling_included": true, "bare_ionisation_energy_eV": 5.56, "bare_electron_affinity_eV": 4.93}, "film": {"formula": "RbDyS2", "space_group": "R-3m", "lattice_lengths_A": [4.041, 4.041, 22.827], "face": "(10-11)", "cells_in_the_ending": 2, "outer_planes_before_relaxing": "Rb, S₂ at 0.8 Å, Dy₂ at 1.7 Å, S₂ at 2.7 Å", "on_the_relaxed_bare_face": "each element's outermost atom lies at a depth of 0.0 Å for Rb, 1.0 Å for S and 2.1 Å for Dy", "note": "The lattice lengths are the unstrained crystal's, and the bare levels the strained film's.", "hse06_gap_eV": 3.14, "r2scan_rvv10_gap_without_spin_orbit_coupling_eV": 2.6, "spin_orbit_coupling_included": true, "bare_ionisation_energy_eV": 4.81, "bare_electron_affinity_eV": 1.67}, "fit": "4 cells of RbDyS₂(10-11) on 2 of In₄Se₃(100), with [1-210] along [001], in 126.2 Å² and 208 atoms; the film is strained by +1.1% and +0.3% in the plane and −0.3% along its normal", "values": {"valence_offset_eV": -1.2, "conduction_offset_eV": 1.32, "work_of_separation_J_per_m2": 0.64, "shortest_distance_across_A": 2.53, "interface_dipole_eV": -1.94, "alignment": "straddling (type I), with the lower conduction edge in In₄Se₃ and the higher valence edge in In₄Se₃"}, "standard_errors": {}, "definitions": {"valence_offset_eV": "The film's valence edge less the substrate's.", "conduction_offset_eV": "The film's conduction edge less the substrate's.", "work_of_separation_J_per_m2": "The energy to part the interface into two relaxed slabs, with the film still strained.", "shortest_distance_across_A": "The shortest distance between an atom of the substrate and one of the film.", "interface_dipole_eV": "How far joining raises the film's levels against the substrate's, from where a common vacuum level puts them."}, "search": ["the learned potential PET-MAD, with D3's dispersion, relaxed 48 placings of 3 pairs of endings, and has a work of separation of 0.68 J/m² for this one", "In₄Se₃ ends, before relaxing and in one cell of its face, in In₂Se₃, In at 0.7 Å, In at 1.7 Å, In at 2.3 Å", "RbDyS₂(10-11) is made neutral by a partly filled outer plane, and ends, before relaxing and in 2 cells of its face, in Rb, S₂ at 0.8 Å, Dy₂ at 1.7 Å, S₂ at 2.7 Å", "the potential has no spin, and was given Y in place of Dy"], "other_endings": ["in the same DFT with In₄Se₃ ending in In, In at 1.0 Å, In₂Se₃ at 1.5 Å, which ranks 0.08 J/m² behind: valence offset −2.51 eV, conduction offset +0.01 eV, dipole −2.30 eV and work of separation 0.52 J/m², with a bare ionisation energy of 4.60 eV for In₄Se₃ and S–In nearest across (its joined cell's furthest atom, of In, moved 0.65 Å)", "in the same DFT with In₄Se₃ ending in In, In at 1.6 Å, In₂Se₃ at 2.2 Å, which ranks 0.16 J/m² behind: valence offset −2.38 eV, conduction offset +0.13 eV, dipole −2.16 eV and work of separation 0.49 J/m², with a bare ionisation energy of 4.59 eV for In₄Se₃ and S–In nearest across (its joined cell's furthest atom, of In, moved 1.86 Å; less sure, for a rearranged joined cell and a rearranged bare slab)"], "bonding": "shortest distance across 2.53 Å (S–In, the film's atom first); contacts within 1.17 times their covalent radii and 0.7 Å of both atoms' shortest: S–In 3.2 per nm² at 2.53–2.57 Å, Dy–Se 3.2 per nm² at 2.94–3.09 Å, Rb–Se 4.0 per nm² at 3.07–3.69 Å, Rb–In 0.8 per nm² at 3.57 Å", "structure": {"cell_A": [[-8.17, 0.0, 0.0], [-4.085, -15.444, 0.0], [0.0, 0.0, 60.48]], "symbols": "In Se Se In Se In In In In Se In Se Se In In Se Se In Se In In In In Se In Se Se In In Se Se In Se In In In In Se In Se Se In In Se Se In Se In In In In Se In Se Se In In Se Se In Se In In In In Se In Se Se In In Se Se In Se In In In In Se In Se Se In In Se Se In Se In In In In Se In Se Se In In Se Se In Se In In In In Se In Se Se In Rb S S Dy Dy S S Rb Rb S S Dy Dy S S Rb Rb S S Dy Dy S S Rb Rb S S Dy Dy S S Rb Rb S S Dy Dy S S Rb Rb S S Dy Dy S S Rb Rb S S Dy Dy S S Rb Rb S S Dy Dy S S Rb Rb S S Dy Dy S S Rb Rb S S Dy Dy S S Rb Rb S S Dy Dy S S Rb Rb S S Dy Dy S S Rb", "substrate_atoms": 112, "positions_from_the_learned_potential_A": [[-6.14, -12.87, 8.46], [-8.26, -8.92, 7.81], [-8.15, -14.05, 7.37], [-6.22, -7.32, 8.45], [-8.19, -3.59, 7.86], [-5.36, -1.04, 8.65], [-6.15, -4.58, 9.2], [-5.64, -10.39, 9.7], [-6.01, -13.92, 11.26], [-8.07, -11.83, 11.51], [-6.16, -8.31, 11.56], [-8.16, -1.47, 11.62], [-8.18, -6.63, 11.73], [-6.13, -3.28, 11.7], [-8.17, -10.98, 13.95], [-6.13, -14.31, 14.01], [-6.13, -9.22, 14.07], [-8.17, -0.54, 14.16], [-6.13, -4.19, 14.22], [-8.17, -6.58, 14.64], [-8.17, -2.89, 15.62], [-8.17, -12.55, 16.26], [-8.17, -8.86, 17.24], [-6.13, -11.25, 17.66], [-8.17, -14.91, 17.72], [-6.13, -6.22, 17.81], [-6.13, -1.13, 17.87], [-8.17, -4.47, 17.93], [-6.13, -12.19, 20.14], [-8.17, -8.86, 20.2], [-8.17, -13.95, 20.26], [-6.13, -7.19, 20.35], [-8.17, -3.53, 20.41], [-6.13, -1.14, 20.82], [-6.13, -4.83, 21.81], [-6.13, -10.61, 22.44], [-6.13, -14.3, 23.43], [-8.17, -11.92, 23.85], [-6.13, -8.26, 23.91], [-8.17, -1.5, 23.99], [-8.17, -6.59, 24.05], [-6.13, -3.26, 24.12], [-8.08, -10.96, 26.26], [-6.13, -14.41, 26.53], [-6.0, -9.16, 26.37], [-8.17, -0.6, 26.63], [-6.23, -4.19, 26.69], [-8.35, -6.39, 26.83], [-8.3, -2.98, 28.2], [-7.66, -12.05, 28.75], [-7.59, -8.47, 28.91], [-5.7, -10.45, 29.88], [-7.04, -13.61, 30.92], [-6.57, -6.52, 30.94], [-9.14, -15.2, 31.42], [-8.53, -4.72, 30.58], [-10.23, -12.87, 8.46], [-4.17, -8.92, 7.81], [-4.07, -14.05, 7.37], [-2.13, -7.32, 8.45], [-4.11, -3.59, 7.86], [-1.28, -1.04, 8.65], [-2.07, -4.58, 9.2], [-9.72, -10.39, 9.7], [-10.1, -13.92, 11.26], [-3.99, -11.83, 11.51], [-10.25, -8.31, 11.56], [-4.08, -1.47, 11.62], [-4.1, -6.63, 11.73], [-2.04, -3.28, 11.7], [-4.09, -10.98, 13.95], [-10.21, -14.31, 14.01], [-10.21, -9.22, 14.07], [-4.09, -0.54, 14.16], [-2.04, -4.19, 14.22], [-4.09, -6.58, 14.64], [-4.09, -2.89, 15.62], [-4.09, -12.55, 16.26], [-4.09, -8.86, 17.24], [-10.21, -11.25, 17.66], [-4.09, -14.91, 17.72], [-2.04, -6.22, 17.81], [-2.04, -1.13, 17.87], [-4.09, -4.47, 17.93], [-10.21, -12.19, 20.14], [-4.09, -8.86, 20.2], [-4.09, -13.95, 20.26], [-2.04, -7.19, 20.35], [-4.09, -3.53, 20.41], [-2.04, -1.14, 20.82], [-2.04, -4.83, 21.81], [-10.21, -10.61, 22.44], [-10.21, -14.3, 23.43], [-4.09, -11.92, 23.85], [-10.21, -8.26, 23.91], [-4.09, -1.5, 23.99], [-4.09, -6.59, 24.05], [-2.04, -3.26, 24.12], [-3.98, -10.97, 26.26], [-10.21, -14.39, 26.51], [-10.1, -9.16, 26.37], [-4.1, -0.61, 26.62], [-2.15, -4.17, 26.69], [-4.22, -6.47, 26.87], [-4.23, -3.0, 28.2], [-3.67, -12.01, 28.77], [-3.64, -8.46, 29.2], [-9.78, -10.45, 29.65], [-11.07, -13.52, 30.91], [-2.41, -6.48, 30.95], [-4.94, -15.12, 31.38], [-4.53, -4.83, 30.54], [-2.78, -4.63, 53.11], [-0.74, -2.41, 52.08], [-4.76, -2.36, 52.12], [-4.81, -8.81, 51.03], [-8.87, -8.75, 50.99], [-2.77, -6.96, 50.31], [-6.82, -7.03, 50.25], [-8.82, -4.53, 49.57], [-4.85, -4.52, 49.59], [-6.83, -2.0, 48.56], [-2.77, -2.0, 48.54], [-2.76, -8.02, 47.71], [-6.84, -8.04, 47.7], [-8.88, -6.41, 46.78], [-4.8, -6.41, 46.78], [-6.84, -3.93, 45.98], [-2.76, -3.93, 45.98], [-2.76, -9.16, 45.18], [-6.84, -9.16, 45.18], [-8.88, -7.52, 44.26], [-4.8, -7.52, 44.26], [-6.84, -5.88, 43.33], [-2.75, -5.88, 43.33], [-4.8, -3.4, 42.53], [-8.88, -3.4, 42.53], [-8.88, -8.63, 41.73], [-4.8, -8.63, 41.73], [-6.84, -6.99, 40.81], [-2.76, -6.99, 40.81], [-4.8, -5.35, 39.88], [-8.88, -5.35, 39.88], [-2.76, -2.86, 39.08], [-6.84, -2.86, 39.08], [-6.84, -8.1, 38.29], [-2.76, -8.1, 38.29], [-4.78, -6.47, 37.35], [-8.87, -6.47, 37.36], [-2.73, -4.84, 36.41], [-6.81, -4.84, 36.43], [-0.69, -2.31, 35.63], [-4.87, -2.31, 35.59], [-4.74, -7.51, 34.75], [-8.81, -7.51, 34.77], [-2.68, -5.89, 33.9], [-6.75, -5.84, 33.92], [-8.76, -4.17, 33.05], [-4.7, -4.23, 33.03], [-2.79, -1.98, 32.1], [-8.9, -12.36, 53.11], [-6.87, -10.14, 52.08], [-2.72, -10.08, 52.12], [-6.85, -1.09, 51.03], [-2.74, -1.03, 50.99], [-8.9, -14.69, 50.31], [-4.78, -14.76, 50.25], [-6.78, -12.26, 49.57], [-10.98, -12.24, 49.59], [-4.78, -9.72, 48.56], [-8.9, -9.73, 48.54], [-4.8, -0.29, 47.71], [-0.71, -0.32, 47.7], [-6.84, -14.13, 46.78], [-10.92, -14.13, 46.78], [-4.8, -11.65, 45.98], [-8.88, -11.65, 45.98], [-4.8, -1.44, 45.18], [-0.71, -1.44, 45.18], [-6.84, -15.24, 44.26], [-10.93, -15.24, 44.26], [-4.8, -13.6, 43.33], [-8.88, -13.6, 43.33], [-10.93, -11.12, 42.53], [-6.84, -11.12, 42.53], [-2.76, -0.91, 41.73], [-6.84, -0.91, 41.73], [-4.8, -14.71, 40.81], [-8.88, -14.71, 40.81], [-10.92, -13.07, 39.88], [-6.84, -13.07, 39.88], [-8.88, -10.59, 39.08], [-4.8, -10.59, 39.08], [-0.71, -0.38, 38.29], [-4.8, -0.38, 38.29], [-10.94, -14.18, 37.39], [-6.86, -14.2, 37.38], [-8.9, -12.55, 36.45], [-4.82, -12.55, 36.46], [-6.75, -10.07, 35.55], [-2.77, -10.05, 35.47], [-11.0, -15.34, 34.94], [-6.89, -15.39, 34.9], [-8.98, -13.79, 34.03], [-4.85, -13.76, 34.02], [-6.94, -12.25, 33.07], [-10.99, -12.17, 33.05], [-8.32, -9.48, 32.28]], "relaxed_positions_A": [[-6.14, -12.87, 8.46], [-8.26, -8.92, 7.81], [-8.15, -14.05, 7.37], [-6.22, -7.32, 8.45], [-8.19, -3.59, 7.86], [-5.36, -1.04, 8.65], [-6.15, -4.58, 9.2], [-5.64, -10.39, 9.7], [-6.01, -13.92, 11.26], [-8.07, -11.83, 11.51], [-6.16, -8.31, 11.56], [-8.16, -1.47, 11.62], [-8.18, -6.63, 11.73], [-6.13, -3.28, 11.7], [-8.17, -10.98, 13.95], [-6.13, -14.31, 14.01], [-6.13, -9.22, 14.07], [-8.17, -0.54, 14.16], [-6.13, -4.19, 14.22], [-8.17, -6.58, 14.64], [-8.17, -2.89, 15.62], [-8.17, -12.55, 16.26], [-8.17, -8.86, 17.24], [-6.13, -11.25, 17.66], [-8.17, -14.91, 17.72], [-6.13, -6.22, 17.81], [-6.13, -1.13, 17.87], [-8.17, -4.47, 17.93], [-6.13, -12.19, 20.14], [-8.17, -8.86, 20.2], [-8.17, -13.95, 20.26], [-6.13, -7.19, 20.35], [-8.17, -3.53, 20.41], [-6.13, -1.14, 20.82], [-6.13, -4.83, 21.81], [-6.13, -10.61, 22.44], [-6.13, -14.3, 23.43], [-8.17, -11.92, 23.85], [-6.13, -8.26, 23.91], [-8.17, -1.5, 23.99], [-8.17, -6.59, 24.05], [-6.13, -3.26, 24.12], [-8.05, -11.02, 26.3], [-6.13, -14.41, 26.46], [-5.98, -9.21, 26.35], [-8.16, -0.59, 26.63], [-6.27, -4.18, 26.66], [-8.45, -6.39, 26.92], [-8.31, -2.96, 28.19], [-7.67, -12.09, 28.83], [-7.51, -8.58, 28.88], [-5.68, -10.55, 30.0], [-7.04, -13.73, 30.93], [-6.56, -6.51, 30.9], [-9.14, -15.29, 31.46], [-8.51, -4.73, 30.57], [-10.23, -12.87, 8.46], [-4.17, -8.92, 7.81], [-4.07, -14.05, 7.37], [-2.13, -7.32, 8.45], [-4.11, -3.59, 7.86], [-1.28, -1.04, 8.65], [-2.07, -4.58, 9.2], [-9.72, -10.39, 9.7], [-10.1, -13.92, 11.26], [-3.99, -11.83, 11.51], [-10.25, -8.31, 11.56], [-4.08, -1.47, 11.62], [-4.1, -6.63, 11.73], [-2.04, -3.28, 11.7], [-4.09, -10.98, 13.95], [-10.21, -14.31, 14.01], [-10.21, -9.22, 14.07], [-4.09, -0.54, 14.16], [-2.04, -4.19, 14.22], [-4.09, -6.58, 14.64], [-4.09, -2.89, 15.62], [-4.09, -12.55, 16.26], [-4.09, -8.86, 17.24], [-10.21, -11.25, 17.66], [-4.09, -14.91, 17.72], [-2.04, -6.22, 17.81], [-2.04, -1.13, 17.87], [-4.09, -4.47, 17.93], [-10.21, -12.19, 20.14], [-4.09, -8.86, 20.2], [-4.09, -13.95, 20.26], [-2.04, -7.19, 20.35], [-4.09, -3.53, 20.41], [-2.04, -1.14, 20.82], [-2.04, -4.83, 21.81], [-10.21, -10.61, 22.44], [-10.21, -14.3, 23.43], [-4.09, -11.92, 23.85], [-10.21, -8.26, 23.91], [-4.09, -1.5, 23.99], [-4.09, -6.59, 24.05], [-2.04, -3.26, 24.12], [-3.96, -11.01, 26.29], [-10.2, -14.38, 26.44], [-10.09, -9.21, 26.35], [-4.09, -0.6, 26.62], [-2.19, -4.08, 26.67], [-4.23, -6.45, 26.94], [-4.3, -2.99, 28.19], [-3.7, -12.07, 28.81], [-3.62, -8.58, 29.18], [-9.77, -10.53, 29.71], [-11.05, -13.6, 30.9], [-2.4, -6.45, 30.89], [-4.91, -15.18, 31.42], [-4.51, -4.84, 30.53], [-2.77, -4.62, 53.08], [-0.74, -2.4, 52.05], [-4.76, -2.35, 52.08], [-4.8, -8.8, 51.0], [-8.87, -8.74, 50.96], [-2.76, -6.95, 50.28], [-6.81, -7.02, 50.22], [-8.82, -4.52, 49.54], [-4.85, -4.51, 49.56], [-6.82, -1.99, 48.53], [-2.76, -1.99, 48.51], [-2.75, -8.01, 47.68], [-6.83, -8.03, 47.66], [-8.88, -6.4, 46.75], [-4.79, -6.4, 46.75], [-6.84, -3.92, 45.95], [-2.75, -3.92, 45.95], [-2.75, -9.15, 45.15], [-6.84, -9.15, 45.15], [-8.88, -7.51, 44.22], [-4.79, -7.51, 44.22], [-6.83, -5.87, 43.3], [-2.75, -5.87, 43.3], [-4.79, -3.39, 42.5], [-8.88, -3.39, 42.5], [-8.88, -8.62, 41.7], [-4.79, -8.62, 41.7], [-6.84, -6.98, 40.78], [-2.75, -6.98, 40.78], [-4.79, -5.34, 39.85], [-8.88, -5.34, 39.85], [-2.75, -2.85, 39.05], [-6.84, -2.85, 39.05], [-6.84, -8.09, 38.25], [-2.75, -8.09, 38.25], [-4.77, -6.47, 37.32], [-8.86, -6.47, 37.34], [-2.72, -4.83, 36.38], [-6.81, -4.84, 36.41], [-0.69, -2.31, 35.62], [-4.88, -2.3, 35.57], [-4.73, -7.49, 34.73], [-8.8, -7.5, 34.74], [-2.67, -5.88, 33.89], [-6.74, -5.82, 33.91], [-8.73, -4.16, 33.04], [-4.69, -4.23, 33.01], [-2.77, -1.99, 32.15], [-8.9, -12.35, 53.08], [-6.87, -10.13, 52.05], [-2.72, -10.07, 52.08], [-6.85, -1.08, 51.0], [-2.74, -1.02, 50.96], [-8.89, -14.68, 50.28], [-4.77, -14.75, 50.22], [-6.78, -12.25, 49.54], [-10.98, -12.23, 49.56], [-4.78, -9.71, 48.53], [-8.89, -9.72, 48.51], [-4.79, -0.28, 47.68], [-0.7, -0.31, 47.66], [-6.83, -14.12, 46.75], [-10.92, -14.12, 46.75], [-4.79, -11.64, 45.95], [-8.88, -11.64, 45.95], [-4.79, -1.43, 45.15], [-0.71, -1.43, 45.15], [-6.84, -15.23, 44.22], [-10.92, -15.23, 44.22], [-4.79, -13.59, 43.3], [-8.88, -13.59, 43.3], [-10.92, -11.11, 42.5], [-6.84, -11.11, 42.5], [-2.75, -0.9, 41.7], [-6.84, -0.9, 41.7], [-4.79, -14.7, 40.78], [-8.88, -14.7, 40.78], [-10.92, -13.06, 39.85], [-6.83, -13.06, 39.85], [-8.88, -10.58, 39.05], [-4.79, -10.58, 39.05], [-0.71, -0.37, 38.25], [-4.79, -0.37, 38.25], [-10.94, -14.18, 37.36], [-6.85, -14.19, 37.36], [-8.9, -12.54, 36.43], [-4.82, -12.55, 36.44], [-6.74, -10.08, 35.51], [-2.78, -10.05, 35.4], [-11.01, -15.34, 34.94], [-6.89, -15.39, 34.9], [-8.98, -13.8, 34.02], [-4.85, -13.77, 34.0], [-6.95, -12.29, 33.04], [-10.98, -12.21, 33.02], [-8.26, -9.49, 32.25]], "largest_force_eV_per_A": 0.029}, "notes_on_the_results": {"warnings": ["RbDyS₂'s bare levels, and so the dipole, are those of its partly filled plane, and may be far from a real surface's. So may the line-up, where the crystals hardly bond.", "The joined cell has rearranged, moving an atom of Se in In₄Se₃ by 2.2 Å, and another search could end elsewhere."]}, "run_times": ["structure search with the learned potential PET-MAD and D3 (208 atoms): 696 s on 16 vCPUs (AMD EPYC).", "r²SCAN+rVV10 potentials and edges of a bulk crystal in our DFT code, 2 runs (4 to 28 atoms): 4 to 11 s each on 16 vCPUs (AMD EPYC).", "HSE06 band edges of a bulk crystal in our DFT code (28 atoms): 13 s on 60 vCPUs (AMD EPYC).", "HSE06 band edges of a bulk crystal in our DFT code (4 atoms): 16 s on 16 vCPUs (AMD EPYC).", "r²SCAN+rVV10 relaxation of a slab in our DFT code, 7 runs (96 to 208 atoms): 132 to 1,178 s each on 16 vCPUs (AMD EPYC, Intel Xeon).", "r²SCAN+rVV10 single point of a slab in our DFT code, 3 runs (208 atoms): 424 to 795 s each on 60 vCPUs (AMD EPYC, Intel Xeon).", "r²SCAN+rVV10 single point of a slab in our DFT code, 4 runs (96 to 112 atoms): 110 to 238 s each on 16 vCPUs (AMD EPYC, Intel Xeon)."]}